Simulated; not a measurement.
{"series": "Thermal ALD on W(110) with HCHO", "what_changes": "the metal's precursor", "about": "These values are gathered from the members' own records, and the series may have further members that aren't given here. A pair of members is compared in the methods that have both. The methods disagree on it if two put it in opposite orders, each by more than any stated margin, and it's otherwise too close to tell if one is within that margin. Signs are counted likewise. A percentage is null where the mean size is within the margin. Agreement between methods doesn't show that they're right.", "quantities": [{"quantity": "the lowest temperature at which one dose of the precursor by itself leaves a C atom a nm² in broken ligands, in K", "methods_and_checks": ["Our own mean-field simulations of thermal ALD on one face of the film, every 25 °C from 50 to 650 °C, with rate constants from plane-wave DFT: rev-vdW-DF2's structures and vibrations, and each functional's single points. Doses are 10 Pa of the precursor for 2 s and 100 Pa of each co-reactant for 10 s. optB88-vdW is close kin to rev-vdW-DF2, and RPBE has no dispersion, which can give a molecule a false barrier to landing. The model has only the film's own surface and buries free carbon only where a quantity says so, so it can miss the decomposition that ends a real window. It assumes that by-products never return, so that an uphill cycle can run, that a dose of Si or B limits itself, and that just one layer of a compound film can react in a cycle, and mixes freely. It also assumes that H and a co-reactant's own species don't crowd the precursor's, though in DFT's layers they do. Many windows rest on that, so a note gives rev-vdW-DF2's value with shared crowding where it differs. Each cycle has its own list of steps, whose choice can change a carbon-bearing precursor's growth hundreds of times, and decide whether there is any. A full layer can jam, since a step's products need their whole size in it, which can give a false lack of growth. Growth can be very sensitive to those sizes: making one residue 7% smaller cut one cycle's a hundredfold, and giving fragments that differ only in H their own sizes, in place of one, moved some onsets by over 200 K, in several functionals alike. Growth counts as the film's where it's near its composition, the precursor doesn't go on depositing with its residues, and no one foreign solid stays favoured, with over one atom a nm² of its foreign elements on the face, through all the doses (in unlimited growth, the precursor's) of the last cycle, or of most of the last ones where they swing. One usually is after some dose, so a real film may be impure. Growth doesn't count as self-limited where a longer dose of the precursor, or of a co-reactant with Al or Zn, was found to raise the deposit steeply, to several layers. All four functionals put every checked deposition from a halide, a carbonyl or RuO4 too far uphill, by about half of its enthalpy's mean size, so a lack of growth, or etching, may be false even where they agree. This model missed our pass mark against published processes (70% of each outcome right, and temperatures within 50 K, better than guessing their median and 75% in order). So did an earlier version, whose cases guided its changes. It ran at its own doses, on flat faces, and is fitted to no case, but wasn't built blind to any. Growth counted, self-limited or not, at any temperature that the paper tried, unless one foreign solid stayed favoured. The figures are rev-vdW-DF2's. Its new cases are too few for a pass. Of 6 processes that grew the metal, it grew it in 3, but all of those are just old cases with one more dose. In 6 that grew an oxide or a nitride, it grew no metal, but nothing else either. For 7 precursors, its temperatures of decomposition were a mean 219 K from the published ones (42% of the absolute temperature; +162 K with its sign), or 120 K (23%; +40 K) if their carbon can become graphite, against 85 K for guessing their median. Many of the published ones are only upper bounds, and one is disputed. On the old cases, which are no test of the changes, it grew the metal in 19 of the 24 that did (RPBE in 4, and rev-vdW-DF2 in 2 if every adsorbate crowds every other), and wrongly in 3 of the 11 that didn't. It was off by 78 K (16%; +58 K) in 18 lowest reported temperatures of growth, against 47 K for guessing, and by 267 K (50%; +255 K) in 8 of decomposition, or 126 K (24%; +37 K) with graphite, against 86 K. Temperatures outside 50 to 650 °C count as those ends, and without graphite 9 of the 15 precursors didn't decompose below 650 °C. Most of the processes that grew the metal burn the ligands of Ru, Rh or Ir, and none confirms the model's growth from a chloride, or of a silicide or an aluminide. The model also missed our pass mark on published processes for Co, Cu, Ni, Pt, W and four nitrides, with no silicide or aluminide among them. They were listed beforehand, but the model was then changed after runs on closely related cycles, and a few weren't calculated. In rev-vdW-DF2 it grew the metal in 13 of 15 that did (7 if every adsorbate crowds every other, and 4 in RPBE), though two of those were only a Cu precursor's own decomposition. The count stayed at 13 until more of nitrogen's steps were added, which made it 14, but that came after these results had been seen, so the gain is no test. It grew the metal in just 2 of 12 more that had been set aside as poorer tests. It grew a conducting nitride in 2 of 10 that did, and only from 450 °C. Of 28 that gave an oxide, another nitride or nothing, it wrongly grew the conductor in 11 (4 with that crowding), and nothing in 14. With O₂ or O₃ as the only co-reactant, all 12 processes of Co, Cu, Ni and W really gave oxides, but it gave the metal in 7. It was off by a mean 122 K (23% of the absolute temperature; +89 K with its sign) in 11 lowest reported temperatures of growth, most of all on the nitrides, against 79 K for guessing their median. In 11 temperatures of decomposition, many only bounds and none on Cu or Ni, it was off by 264 K (51%; +264 K), or 135 K (26%; +84 K) with graphite, against 66 K. Those figures count as 650 °C the 2 that didn't grow below that, and the 7 that didn't decompose (1 with graphite)."], "members": [{"member": "W((CH3)3CN)2(N(CH3)2)2", "note": "Perhaps lower in rev-vdW-DF2, r²SCAN+rVV10, optB88-vdW and RPBE. The precursor's carbon has no sink in the model's main runs, so any that stays shuts the face, and limits the growth by assumption. A lack of deposition by the precursor alone, or a window's upper end, is therefore no sign that it's stable. In the other limit, if its carbon can also become graphite with no barrier, which may be too easy, the precursor alone first goes on depositing at 450 °C in rev-vdW-DF2. Only bare C atoms and chains become graphite, so any other fragments can jam the face, and delay that by over 100 K. In rev-vdW-DF2, r²SCAN+rVV10 and optB88-vdW the equations couldn't be integrated at some temperatures up to 400 °C, which count as giving no growth.", "rev-vdW-DF2": 323.0, "r²SCAN+rVV10": 323.0, "optB88-vdW": 323.0, "RPBE": 323.0}, {"member": "W(C6H6)2", "note": "None up to 923 K in RPBE. Perhaps lower in rev-vdW-DF2, r²SCAN+rVV10 and optB88-vdW. The precursor's carbon has no sink in the model's main runs, so any that stays shuts the face, and limits the growth by assumption. A lack of deposition by the precursor alone, or a window's upper end, is therefore no sign that it's stable. In the other limit, if its carbon can also become graphite with no barrier, which may be too easy, the precursor alone first goes on depositing at 200 °C in rev-vdW-DF2. Only bare C atoms and chains become graphite, so any other fragments can jam the face, and delay that by over 100 K.", "rev-vdW-DF2": 323.0, "r²SCAN+rVV10": 323.0, "optB88-vdW": 323.0}, {"member": "W(CH3)6", "note": "None up to 923 K in RPBE. Perhaps lower in rev-vdW-DF2, r²SCAN+rVV10 and optB88-vdW. The precursor's carbon has no sink in the model's main runs, so any that stays shuts the face, and limits the growth by assumption. A lack of deposition by the precursor alone, or a window's upper end, is therefore no sign that it's stable. In the other limit, if its carbon can also become graphite with no barrier, which may be too easy, the precursor alone first goes on depositing at 100 °C in rev-vdW-DF2. Only bare C atoms and chains become graphite, so any other fragments can jam the face, and delay that by over 100 K. In rev-vdW-DF2, r²SCAN+rVV10 and optB88-vdW the equations couldn't be integrated at some temperatures up to 400 °C, which count as giving no growth.", "rev-vdW-DF2": 323.0, "r²SCAN+rVV10": 323.0, "optB88-vdW": 323.0}, {"member": "W(CO)6", "note": "None up to 923 K in RPBE. Perhaps lower in r²SCAN+rVV10 and optB88-vdW. With shared crowding, 548 K. The precursor's carbon has no sink in the model's main runs, so any that stays shuts the face, and limits the growth by assumption. A lack of deposition by the precursor alone, or a window's upper end, is therefore no sign that it's stable. In the other limit, if its carbon can also become graphite with no barrier, which may be too easy, the precursor alone still stops up to 650 °C in rev-vdW-DF2. Other residues, or fragments that don't reach bare C, can still shut the face, so that is no sign of stability either. In rev-vdW-DF2, r²SCAN+rVV10 and optB88-vdW the equations couldn't be integrated at some temperatures up to 400 °C, which count as giving no growth. Near or below the simulated amounts of O*, DFT's layers rebuild the face or react, so their saturation is unsure, and a real face may go on reacting.", "rev-vdW-DF2": 623.0, "r²SCAN+rVV10": 323.0, "optB88-vdW": 323.0}, {"member": "WH2Cp2", "note": "Perhaps lower in rev-vdW-DF2, r²SCAN+rVV10, optB88-vdW and RPBE. As the precursor lands, a ligand already lets go of much of its hold on the metal, so its binding includes that, and its first barriers aren't those of the whole molecule. Whether a search finds such a form is partly chance, and can make similar precursors' binding differ by over 2 eV. The precursor's carbon has no sink in the model's main runs, so any that stays shuts the face, and limits the growth by assumption. A lack of deposition by the precursor alone, or a window's upper end, is therefore no sign that it's stable. In the other limit, if its carbon can also become graphite with no barrier, which may be too easy, the precursor alone first goes on depositing at 150 °C in rev-vdW-DF2. Only bare C atoms and chains become graphite, so any other fragments can jam the face, and delay that by over 100 K.", "rev-vdW-DF2": 323.0, "r²SCAN+rVV10": 323.0, "optB88-vdW": 323.0, "RPBE": 323.0}], "agreement": {"margin": 25.0, "all methods but RPBE": {"on_each_member's_sign": {"agree": 5, "disagree": 0}, "on_each_pair's_order": {"agree": 0, "disagree": 0, "too_close_to_tell": 10}}, "all methods": {"on_each_member's_sign": {"agree": 5, "disagree": 0}, "on_each_pair's_order": {"agree": 0, "disagree": 0, "too_close_to_tell": 10}}, "r²SCAN+rVV10 against rev-vdW-DF2": {"on_each_member's_sign": {"agree": 5, "disagree": 0}, "on_each_pair's_order": {"agree": 0, "disagree": 0, "too_close_to_tell": 10}, "mean_difference": -60.0, "mean_absolute_difference_as_percent_of_the_mean_size": 15.7, "mean_absolute_difference_in_changes_between_members_as_percent_of_their_mean_size": 100.0}, "optB88-vdW against rev-vdW-DF2": {"on_each_member's_sign": {"agree": 5, "disagree": 0}, "on_each_pair's_order": {"agree": 0, "disagree": 0, "too_close_to_tell": 10}, "mean_difference": -60.0, "mean_absolute_difference_as_percent_of_the_mean_size": 15.7, "mean_absolute_difference_in_changes_between_members_as_percent_of_their_mean_size": 100.0}, "RPBE against rev-vdW-DF2": {"on_each_member's_sign": {"agree": 2, "disagree": 0}, "on_each_pair's_order": {"agree": 0, "disagree": 0, "too_close_to_tell": 1}, "mean_difference": 0.0, "mean_absolute_difference_as_percent_of_the_mean_size": 0.0, "mean_absolute_difference_in_changes_between_members_as_percent_of_their_mean_size": null}}}, {"quantity": "the lowest temperature at which the precursor by itself goes on depositing if its carbon can also become graphite with no barrier, in K", "methods_and_checks": ["Our own mean-field simulations of thermal ALD on one face of the film, every 25 °C from 50 to 650 °C, with rate constants from plane-wave DFT: rev-vdW-DF2's structures and vibrations, and each functional's single points. Doses are 10 Pa of the precursor for 2 s and 100 Pa of each co-reactant for 10 s. optB88-vdW is close kin to rev-vdW-DF2, and RPBE has no dispersion, which can give a molecule a false barrier to landing. The model has only the film's own surface and buries free carbon only where a quantity says so, so it can miss the decomposition that ends a real window. It assumes that by-products never return, so that an uphill cycle can run, that a dose of Si or B limits itself, and that just one layer of a compound film can react in a cycle, and mixes freely. It also assumes that H and a co-reactant's own species don't crowd the precursor's, though in DFT's layers they do. Many windows rest on that, so a note gives rev-vdW-DF2's value with shared crowding where it differs. Each cycle has its own list of steps, whose choice can change a carbon-bearing precursor's growth hundreds of times, and decide whether there is any. A full layer can jam, since a step's products need their whole size in it, which can give a false lack of growth. Growth can be very sensitive to those sizes: making one residue 7% smaller cut one cycle's a hundredfold, and giving fragments that differ only in H their own sizes, in place of one, moved some onsets by over 200 K, in several functionals alike. Growth counts as the film's where it's near its composition, the precursor doesn't go on depositing with its residues, and no one foreign solid stays favoured, with over one atom a nm² of its foreign elements on the face, through all the doses (in unlimited growth, the precursor's) of the last cycle, or of most of the last ones where they swing. One usually is after some dose, so a real film may be impure. Growth doesn't count as self-limited where a longer dose of the precursor, or of a co-reactant with Al or Zn, was found to raise the deposit steeply, to several layers. All four functionals put every checked deposition from a halide, a carbonyl or RuO4 too far uphill, by about half of its enthalpy's mean size, so a lack of growth, or etching, may be false even where they agree. This model missed our pass mark against published processes (70% of each outcome right, and temperatures within 50 K, better than guessing their median and 75% in order). So did an earlier version, whose cases guided its changes. It ran at its own doses, on flat faces, and is fitted to no case, but wasn't built blind to any. Growth counted, self-limited or not, at any temperature that the paper tried, unless one foreign solid stayed favoured. The figures are rev-vdW-DF2's. Its new cases are too few for a pass. Of 6 processes that grew the metal, it grew it in 3, but all of those are just old cases with one more dose. In 6 that grew an oxide or a nitride, it grew no metal, but nothing else either. For 7 precursors, its temperatures of decomposition were a mean 219 K from the published ones (42% of the absolute temperature; +162 K with its sign), or 120 K (23%; +40 K) if their carbon can become graphite, against 85 K for guessing their median. Many of the published ones are only upper bounds, and one is disputed. On the old cases, which are no test of the changes, it grew the metal in 19 of the 24 that did (RPBE in 4, and rev-vdW-DF2 in 2 if every adsorbate crowds every other), and wrongly in 3 of the 11 that didn't. It was off by 78 K (16%; +58 K) in 18 lowest reported temperatures of growth, against 47 K for guessing, and by 267 K (50%; +255 K) in 8 of decomposition, or 126 K (24%; +37 K) with graphite, against 86 K. Temperatures outside 50 to 650 °C count as those ends, and without graphite 9 of the 15 precursors didn't decompose below 650 °C. Most of the processes that grew the metal burn the ligands of Ru, Rh or Ir, and none confirms the model's growth from a chloride, or of a silicide or an aluminide. The model also missed our pass mark on published processes for Co, Cu, Ni, Pt, W and four nitrides, with no silicide or aluminide among them. They were listed beforehand, but the model was then changed after runs on closely related cycles, and a few weren't calculated. In rev-vdW-DF2 it grew the metal in 13 of 15 that did (7 if every adsorbate crowds every other, and 4 in RPBE), though two of those were only a Cu precursor's own decomposition. The count stayed at 13 until more of nitrogen's steps were added, which made it 14, but that came after these results had been seen, so the gain is no test. It grew the metal in just 2 of 12 more that had been set aside as poorer tests. It grew a conducting nitride in 2 of 10 that did, and only from 450 °C. Of 28 that gave an oxide, another nitride or nothing, it wrongly grew the conductor in 11 (4 with that crowding), and nothing in 14. With O₂ or O₃ as the only co-reactant, all 12 processes of Co, Cu, Ni and W really gave oxides, but it gave the metal in 7. It was off by a mean 122 K (23% of the absolute temperature; +89 K with its sign) in 11 lowest reported temperatures of growth, most of all on the nitrides, against 79 K for guessing their median. In 11 temperatures of decomposition, many only bounds and none on Cu or Ni, it was off by 264 K (51%; +264 K), or 135 K (26%; +84 K) with graphite, against 66 K. Those figures count as 650 °C the 2 that didn't grow below that, and the 7 that didn't decompose (1 with graphite)."], "members": [{"member": "W((CH3)3CN)2(N(CH3)2)2", "note": "No temperature can be given in RPBE. In r²SCAN+rVV10 it may lie at a temperature above 673 K whose equations couldn't be integrated. The precursor's carbon has no sink in the model's main runs, so any that stays shuts the face, and limits the growth by assumption. A lack of deposition by the precursor alone, or a window's upper end, is therefore no sign that it's stable. In the other limit, if its carbon can also become graphite with no barrier, which may be too easy, the precursor alone first goes on depositing at 450 °C in rev-vdW-DF2. Only bare C atoms and chains become graphite, so any other fragments can jam the face, and delay that by over 100 K. In rev-vdW-DF2, r²SCAN+rVV10 and optB88-vdW the equations couldn't be integrated at some temperatures up to 400 °C, which count as giving no growth.", "rev-vdW-DF2": 723.0, "r²SCAN+rVV10": 798.0, "optB88-vdW": 723.0}, {"member": "W(C6H6)2", "note": "No temperature can be given in RPBE. The precursor's carbon has no sink in the model's main runs, so any that stays shuts the face, and limits the growth by assumption. A lack of deposition by the precursor alone, or a window's upper end, is therefore no sign that it's stable. In the other limit, if its carbon can also become graphite with no barrier, which may be too easy, the precursor alone first goes on depositing at 200 °C in rev-vdW-DF2. Only bare C atoms and chains become graphite, so any other fragments can jam the face, and delay that by over 100 K.", "rev-vdW-DF2": 473.0, "r²SCAN+rVV10": 498.0, "optB88-vdW": 423.0}, {"member": "W(CH3)6", "note": "No temperature can be given in RPBE. With shared crowding, 423 K. The precursor's carbon has no sink in the model's main runs, so any that stays shuts the face, and limits the growth by assumption. A lack of deposition by the precursor alone, or a window's upper end, is therefore no sign that it's stable. In the other limit, if its carbon can also become graphite with no barrier, which may be too easy, the precursor alone first goes on depositing at 100 °C in rev-vdW-DF2. Only bare C atoms and chains become graphite, so any other fragments can jam the face, and delay that by over 100 K. In rev-vdW-DF2, r²SCAN+rVV10 and optB88-vdW the equations couldn't be integrated at some temperatures up to 400 °C, which count as giving no growth.", "rev-vdW-DF2": 373.0, "r²SCAN+rVV10": 398.0, "optB88-vdW": 373.0}, {"member": "W(CO)6", "note": "No temperature can be given in rev-vdW-DF2, r²SCAN+rVV10, optB88-vdW and RPBE. In r²SCAN+rVV10 it may lie at a temperature above 673 K whose equations couldn't be integrated. The precursor's carbon has no sink in the model's main runs, so any that stays shuts the face, and limits the growth by assumption. A lack of deposition by the precursor alone, or a window's upper end, is therefore no sign that it's stable. In the other limit, if its carbon can also become graphite with no barrier, which may be too easy, the precursor alone still stops up to 650 °C in rev-vdW-DF2. Other residues, or fragments that don't reach bare C, can still shut the face, so that is no sign of stability either. In rev-vdW-DF2, r²SCAN+rVV10 and optB88-vdW the equations couldn't be integrated at some temperatures up to 400 °C, which count as giving no growth. Near or below the simulated amounts of O*, DFT's layers rebuild the face or react, so their saturation is unsure, and a real face may go on reacting."}, {"member": "WH2Cp2", "note": "With shared crowding, 448 K. As the precursor lands, a ligand already lets go of much of its hold on the metal, so its binding includes that, and its first barriers aren't those of the whole molecule. Whether a search finds such a form is partly chance, and can make similar precursors' binding differ by over 2 eV. The precursor's carbon has no sink in the model's main runs, so any that stays shuts the face, and limits the growth by assumption. A lack of deposition by the precursor alone, or a window's upper end, is therefore no sign that it's stable. In the other limit, if its carbon can also become graphite with no barrier, which may be too easy, the precursor alone first goes on depositing at 150 °C in rev-vdW-DF2. Only bare C atoms and chains become graphite, so any other fragments can jam the face, and delay that by over 100 K.", "rev-vdW-DF2": 423.0, "r²SCAN+rVV10": 448.0, "optB88-vdW": 423.0, "RPBE": 373.0}], "agreement": {"margin": 25.0, "all methods but RPBE": {"on_each_member's_sign": {"agree": 4, "disagree": 0}, "on_each_pair's_order": {"agree": 5, "disagree": 0, "too_close_to_tell": 1}}, "all methods": {"on_each_member's_sign": {"agree": 4, "disagree": 0}, "on_each_pair's_order": {"agree": 5, "disagree": 0, "too_close_to_tell": 1}}, "r²SCAN+rVV10 against rev-vdW-DF2": {"on_each_member's_sign": {"agree": 4, "disagree": 0}, "on_each_pair's_order": {"agree": 6, "disagree": 0}, "mean_difference": 37.5, "mean_absolute_difference_as_percent_of_the_mean_size": 7.5, "mean_absolute_difference_in_changes_between_members_as_percent_of_their_mean_size": 13.6}, "optB88-vdW against rev-vdW-DF2": {"on_each_member's_sign": {"agree": 4, "disagree": 0}, "on_each_pair's_order": {"agree": 5, "disagree": 0, "too_close_to_tell": 1}, "mean_difference": -12.5, "mean_absolute_difference_as_percent_of_the_mean_size": 2.5, "mean_absolute_difference_in_changes_between_members_as_percent_of_their_mean_size": 13.6}}}, {"quantity": "the width of the film's window of self-limited growth up to 400 °C, in K (25 for each temperature in it)", "methods_and_checks": ["Our own mean-field simulations of thermal ALD on one face of the film, every 25 °C from 50 to 650 °C, with rate constants from plane-wave DFT: rev-vdW-DF2's structures and vibrations, and each functional's single points. Doses are 10 Pa of the precursor for 2 s and 100 Pa of each co-reactant for 10 s. optB88-vdW is close kin to rev-vdW-DF2, and RPBE has no dispersion, which can give a molecule a false barrier to landing. The model has only the film's own surface and buries free carbon only where a quantity says so, so it can miss the decomposition that ends a real window. It assumes that by-products never return, so that an uphill cycle can run, that a dose of Si or B limits itself, and that just one layer of a compound film can react in a cycle, and mixes freely. It also assumes that H and a co-reactant's own species don't crowd the precursor's, though in DFT's layers they do. Many windows rest on that, so a note gives rev-vdW-DF2's value with shared crowding where it differs. Each cycle has its own list of steps, whose choice can change a carbon-bearing precursor's growth hundreds of times, and decide whether there is any. A full layer can jam, since a step's products need their whole size in it, which can give a false lack of growth. Growth can be very sensitive to those sizes: making one residue 7% smaller cut one cycle's a hundredfold, and giving fragments that differ only in H their own sizes, in place of one, moved some onsets by over 200 K, in several functionals alike. Growth counts as the film's where it's near its composition, the precursor doesn't go on depositing with its residues, and no one foreign solid stays favoured, with over one atom a nm² of its foreign elements on the face, through all the doses (in unlimited growth, the precursor's) of the last cycle, or of most of the last ones where they swing. One usually is after some dose, so a real film may be impure. Growth doesn't count as self-limited where a longer dose of the precursor, or of a co-reactant with Al or Zn, was found to raise the deposit steeply, to several layers. All four functionals put every checked deposition from a halide, a carbonyl or RuO4 too far uphill, by about half of its enthalpy's mean size, so a lack of growth, or etching, may be false even where they agree. This model missed our pass mark against published processes (70% of each outcome right, and temperatures within 50 K, better than guessing their median and 75% in order). So did an earlier version, whose cases guided its changes. It ran at its own doses, on flat faces, and is fitted to no case, but wasn't built blind to any. Growth counted, self-limited or not, at any temperature that the paper tried, unless one foreign solid stayed favoured. The figures are rev-vdW-DF2's. Its new cases are too few for a pass. Of 6 processes that grew the metal, it grew it in 3, but all of those are just old cases with one more dose. In 6 that grew an oxide or a nitride, it grew no metal, but nothing else either. For 7 precursors, its temperatures of decomposition were a mean 219 K from the published ones (42% of the absolute temperature; +162 K with its sign), or 120 K (23%; +40 K) if their carbon can become graphite, against 85 K for guessing their median. Many of the published ones are only upper bounds, and one is disputed. On the old cases, which are no test of the changes, it grew the metal in 19 of the 24 that did (RPBE in 4, and rev-vdW-DF2 in 2 if every adsorbate crowds every other), and wrongly in 3 of the 11 that didn't. It was off by 78 K (16%; +58 K) in 18 lowest reported temperatures of growth, against 47 K for guessing, and by 267 K (50%; +255 K) in 8 of decomposition, or 126 K (24%; +37 K) with graphite, against 86 K. Temperatures outside 50 to 650 °C count as those ends, and without graphite 9 of the 15 precursors didn't decompose below 650 °C. Most of the processes that grew the metal burn the ligands of Ru, Rh or Ir, and none confirms the model's growth from a chloride, or of a silicide or an aluminide. The model also missed our pass mark on published processes for Co, Cu, Ni, Pt, W and four nitrides, with no silicide or aluminide among them. They were listed beforehand, but the model was then changed after runs on closely related cycles, and a few weren't calculated. In rev-vdW-DF2 it grew the metal in 13 of 15 that did (7 if every adsorbate crowds every other, and 4 in RPBE), though two of those were only a Cu precursor's own decomposition. The count stayed at 13 until more of nitrogen's steps were added, which made it 14, but that came after these results had been seen, so the gain is no test. It grew the metal in just 2 of 12 more that had been set aside as poorer tests. It grew a conducting nitride in 2 of 10 that did, and only from 450 °C. Of 28 that gave an oxide, another nitride or nothing, it wrongly grew the conductor in 11 (4 with that crowding), and nothing in 14. With O₂ or O₃ as the only co-reactant, all 12 processes of Co, Cu, Ni and W really gave oxides, but it gave the metal in 7. It was off by a mean 122 K (23% of the absolute temperature; +89 K with its sign) in 11 lowest reported temperatures of growth, most of all on the nitrides, against 79 K for guessing their median. In 11 temperatures of decomposition, many only bounds and none on Cu or Ni, it was off by 264 K (51%; +264 K), or 135 K (26%; +84 K) with graphite, against 66 K. Those figures count as 650 °C the 2 that didn't grow below that, and the 7 that didn't decompose (1 with graphite)."], "members": [{"member": "W((CH3)3CN)2(N(CH3)2)2", "note": "The precursor's carbon has no sink in the model's main runs, so any that stays shuts the face, and limits the growth by assumption. A lack of deposition by the precursor alone, or a window's upper end, is therefore no sign that it's stable. In the other limit, if its carbon can also become graphite with no barrier, which may be too easy, the precursor alone first goes on depositing at 450 °C in rev-vdW-DF2. Only bare C atoms and chains become graphite, so any other fragments can jam the face, and delay that by over 100 K. In rev-vdW-DF2, r²SCAN+rVV10 and optB88-vdW the equations couldn't be integrated at some temperatures up to 400 °C, which count as giving no growth. Near or below the simulated amounts of O*, DFT's layers rebuild the face or react, so their saturation is unsure, and a real face may go on reacting.", "rev-vdW-DF2": 0.0, "r²SCAN+rVV10": 0.0, "optB88-vdW": 0.0, "RPBE": 0.0}, {"member": "W(C6H6)2", "note": "The precursor's carbon has no sink in the model's main runs, so any that stays shuts the face, and limits the growth by assumption. A lack of deposition by the precursor alone, or a window's upper end, is therefore no sign that it's stable. In the other limit, if its carbon can also become graphite with no barrier, which may be too easy, the precursor alone first goes on depositing at 200 °C in rev-vdW-DF2. Only bare C atoms and chains become graphite, so any other fragments can jam the face, and delay that by over 100 K. Near or below the simulated amounts of O*, DFT's layers rebuild the face or react, so their saturation is unsure, and a real face may go on reacting.", "rev-vdW-DF2": 0.0, "r²SCAN+rVV10": 0.0, "optB88-vdW": 0.0, "RPBE": 0.0}, {"member": "W(CH3)6", "note": "The precursor's carbon has no sink in the model's main runs, so any that stays shuts the face, and limits the growth by assumption. A lack of deposition by the precursor alone, or a window's upper end, is therefore no sign that it's stable. In the other limit, if its carbon can also become graphite with no barrier, which may be too easy, the precursor alone first goes on depositing at 100 °C in rev-vdW-DF2. Only bare C atoms and chains become graphite, so any other fragments can jam the face, and delay that by over 100 K. In rev-vdW-DF2, r²SCAN+rVV10 and optB88-vdW the equations couldn't be integrated at some temperatures up to 400 °C, which count as giving no growth. Near or below the simulated amounts of O*, DFT's layers rebuild the face or react, so their saturation is unsure, and a real face may go on reacting.", "rev-vdW-DF2": 0.0, "r²SCAN+rVV10": 0.0, "optB88-vdW": 0.0, "RPBE": 0.0}, {"member": "W(CO)6", "note": "The precursor's carbon has no sink in the model's main runs, so any that stays shuts the face, and limits the growth by assumption. A lack of deposition by the precursor alone, or a window's upper end, is therefore no sign that it's stable. In the other limit, if its carbon can also become graphite with no barrier, which may be too easy, the precursor alone still stops up to 650 °C in rev-vdW-DF2. Other residues, or fragments that don't reach bare C, can still shut the face, so that is no sign of stability either. In rev-vdW-DF2, r²SCAN+rVV10 and optB88-vdW the equations couldn't be integrated at some temperatures up to 400 °C, which count as giving no growth. Near or below the simulated amounts of O*, DFT's layers rebuild the face or react, so their saturation is unsure, and a real face may go on reacting.", "rev-vdW-DF2": 0.0, "r²SCAN+rVV10": 0.0, "optB88-vdW": 0.0, "RPBE": 0.0}, {"member": "WBr5", "note": "WBr4 (which is assumed to be as volatile as WCl4) leaves as fast as its vapour pressure in the model allows at 150 °C in rev-vdW-DF2; 200 °C in optB88-vdW. That rate is an upper bound, and the pressure can be several powers of ten off, so any etching, onset or end of growth there is unsure. Near or below the simulated amounts of O*, DFT's layers rebuild the face or react, so their saturation is unsure, and a real face may go on reacting.", "rev-vdW-DF2": 0.0, "r²SCAN+rVV10": 0.0, "optB88-vdW": 0.0, "RPBE": 0.0}, {"member": "WCl5", "note": "WCl4 leaves as fast as its vapour pressure in the model allows at 125 °C in rev-vdW-DF2; 75 °C in r²SCAN+rVV10; 150 °C in optB88-vdW. That rate is an upper bound, and the pressure can be several powers of ten off, so any etching, onset or end of growth there is unsure. Near or below the simulated amounts of O*, DFT's layers rebuild the face or react, so their saturation is unsure, and a real face may go on reacting.", "rev-vdW-DF2": 0.0, "r²SCAN+rVV10": 0.0, "optB88-vdW": 0.0, "RPBE": 0.0}, {"member": "WCl6", "note": "WCl5 leaves as fast as its vapour pressure in the model allows at 50 °C in optB88-vdW. That rate is an upper bound, and the pressure can be several powers of ten off, so any etching, onset or end of growth there is unsure. Near or below the simulated amounts of O*, DFT's layers rebuild the face or react, so their saturation is unsure, and a real face may go on reacting.", "rev-vdW-DF2": 0.0, "r²SCAN+rVV10": 0.0, "optB88-vdW": 0.0, "RPBE": 0.0}, {"member": "WF6", "note": "Near or below the simulated amounts of O*, DFT's layers rebuild the face or react, so their saturation is unsure, and a real face may go on reacting.", "rev-vdW-DF2": 0.0, "r²SCAN+rVV10": 0.0, "optB88-vdW": 0.0, "RPBE": 0.0}, {"member": "WH2Cp2", "note": "As the precursor lands, a ligand already lets go of much of its hold on the metal, so its binding includes that, and its first barriers aren't those of the whole molecule. Whether a search finds such a form is partly chance, and can make similar precursors' binding differ by over 2 eV. The precursor's carbon has no sink in the model's main runs, so any that stays shuts the face, and limits the growth by assumption. A lack of deposition by the precursor alone, or a window's upper end, is therefore no sign that it's stable. In the other limit, if its carbon can also become graphite with no barrier, which may be too easy, the precursor alone first goes on depositing at 150 °C in rev-vdW-DF2. Only bare C atoms and chains become graphite, so any other fragments can jam the face, and delay that by over 100 K. Near or below the simulated amounts of O*, DFT's layers rebuild the face or react, so their saturation is unsure, and a real face may go on reacting.", "rev-vdW-DF2": 0.0, "r²SCAN+rVV10": 0.0, "optB88-vdW": 0.0, "RPBE": 0.0}, {"member": "WO2Cl2", "note": "In rev-vdW-DF2 WO2Cl2's dose is over 10,000 times its vapour pressure at 50 °C, so it would probably just condense there. The model doesn't let it, so any growth there may be false. Near or below the simulated amounts of O*, DFT's layers rebuild the face or react, so their saturation is unsure, and a real face may go on reacting.", "rev-vdW-DF2": 0.0, "r²SCAN+rVV10": 0.0, "optB88-vdW": 0.0, "RPBE": 0.0}, {"member": "WOCl4", "note": "WCl4 leaves as fast as its vapour pressure in the model allows at 75 °C in r²SCAN+rVV10. That rate is an upper bound, and the pressure can be several powers of ten off, so any etching, onset or end of growth there is unsure. Near or below the simulated amounts of O*, DFT's layers rebuild the face or react, so their saturation is unsure, and a real face may go on reacting.", "rev-vdW-DF2": 0.0, "r²SCAN+rVV10": 0.0, "optB88-vdW": 0.0, "RPBE": 0.0}, {"member": "WOF4", "note": "WO2F2 leaves as fast as its vapour pressure in the model allows at 200 to 250 °C in r²SCAN+rVV10; 175 to 200 °C in optB88-vdW. That rate is an upper bound, and the pressure can be several powers of ten off, so any etching, onset or end of growth there is unsure. Near or below the simulated amounts of O*, DFT's layers rebuild the face or react, so their saturation is unsure, and a real face may go on reacting.", "rev-vdW-DF2": 0.0, "r²SCAN+rVV10": 0.0, "optB88-vdW": 0.0, "RPBE": 0.0}], "agreement": {"margin": 25.0, "all methods but RPBE": {"on_each_member's_sign": {"agree": 0, "disagree": 0, "too_close_to_tell": 12}, "on_each_pair's_order": {"agree": 0, "disagree": 0, "too_close_to_tell": 66}}, "all methods": {"on_each_member's_sign": {"agree": 0, "disagree": 0, "too_close_to_tell": 12}, "on_each_pair's_order": {"agree": 0, "disagree": 0, "too_close_to_tell": 66}}, "r²SCAN+rVV10 against rev-vdW-DF2": {"on_each_member's_sign": {"agree": 0, "disagree": 0, "too_close_to_tell": 12}, "on_each_pair's_order": {"agree": 0, "disagree": 0, "too_close_to_tell": 66}, "mean_difference": 0.0, "mean_absolute_difference_as_percent_of_the_mean_size": null, "mean_absolute_difference_in_changes_between_members_as_percent_of_their_mean_size": null}, "optB88-vdW against rev-vdW-DF2": {"on_each_member's_sign": {"agree": 0, "disagree": 0, "too_close_to_tell": 12}, "on_each_pair's_order": {"agree": 0, "disagree": 0, "too_close_to_tell": 66}, "mean_difference": 0.0, "mean_absolute_difference_as_percent_of_the_mean_size": null, "mean_absolute_difference_in_changes_between_members_as_percent_of_their_mean_size": null}, "RPBE against rev-vdW-DF2": {"on_each_member's_sign": {"agree": 0, "disagree": 0, "too_close_to_tell": 12}, "on_each_pair's_order": {"agree": 0, "disagree": 0, "too_close_to_tell": 66}, "mean_difference": 0.0, "mean_absolute_difference_as_percent_of_the_mean_size": null, "mean_absolute_difference_in_changes_between_members_as_percent_of_their_mean_size": null}}}]}